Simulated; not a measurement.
{"material": "P2₁/c Pt₅Se₄(001) on Pnma LaInO₃(100)", "family": "metals on semiconductors and insulators", "design": {"substrate": "LaInO3", "film": "Pt5Se4", "fit": 1}, "method": "One abrupt interface between two stoichiometric slabs in vacuum, at 0 K, with the film strained to the substrate. Indices are on the axes of each space group's standard setting. Each crystal was relaxed beforehand in r²SCAN+rVV10 in VASP. The learned potential PET-MAD ranked its faces and endings, and with D3 chose the arrangement, and but for magnetic metals and some other magnets set the film's thinning and inner displacements and each slab's far face, which DFT holds as they are. r²SCAN+rVV10 in our DFT code (PAW, 480 eV, dipole correction) relaxed up to 6 Å on each side of the interface, and the same atoms of each slab alone, for up to three pairs of endings. The values are those of the pair with the highest work of separation less the cost of its two cuts, which is the potential's less what the bare slabs gain in DFT. Band edges are those of the unstrained bulk crystals in HSE06, plus any spin–orbit shift from r²SCAN in VASP, lined up by the atoms' potentials in each slab's middle, and followed to the interface along any field there.", "check_against_measurements": {"summary": "The barriers were compared with published measurements on 249 pairs, whatever face was measured and with a pair's two barriers related by its measured gap, and were 0.45 eV off for electrons and 0.53 for holes (root mean square), with the largest misses on wide gaps. Their differences between two substrates under one metal beat predicting none, though for electrons only narrowly without the gaps of over 5 eV, but those between two metals on one substrate didn't: they were 0.44 eV off against 0.38, though 70% of those measured at 0.2 eV or more had the right sign. The works were compared with those of 62 pairs, mostly from liquid drops on ceramics or glass and then raised by 28% (the median by which the solid metals' calculated surface energies exceed their liquids' measured surface tensions), and were 0.76 J/m² too high on average, most of all on nitrides, SiC and diamond, and their differences were worse than predicting none (1.04 against 0.54 J/m²). The dipole is unchecked. Where two metals' barriers were calculated to differ by 0.65 eV or more, the measured difference was typically a third of that, so a ranking of metals is the calculation's, and may not hold in real contacts. The 25 electron barriers that were calculated at 0.6 eV or less, with 1.5 eV or more for holes, were 0.5 eV too low on average. About a fifth of the library was added after this comparison: most of its magnets, ordered alloys and semimetals, every crystal of over 24 atoms, and those with Pr, Nd or a noble gas. Eleven electron barriers with those metals, seven of them Cr's, were then 0.77 eV off, or 0.43 without Cr on BN, which was 2.2 eV too low. Three more were stopped unfinished.", "properties": {"electron barrier": {"bar": "missed, with an error in a change of substrate of 0.63 eV, against a bar of 0.40 and 1.31 for predicting no change", "least_change_taken_as_resolved": "0.65 eV"}, "hole barrier": {"bar": "missed, with an error in a change of substrate of 0.80 eV, against a bar of 0.40 and 1.71 for predicting no change", "least_change_taken_as_resolved": "0.8 eV"}}, "failed": {"a barrier's change between two metals on one substrate": "an error of 0.44 eV, against a bar of 0.40 and 0.38 for predicting no change", "work of separation": "an error in a change of 1.04 J/m², against a bar of 0.45 and 0.54 for predicting no change"}}, "known_limit": "Against measurements of liquid metals on crystals with a gap, this method's works of separation did worse than predicting no change. They are those of ideal, clean faces, and can be many times the measured ones, above all on diamond, SiC and nitrides.", "warnings": ["Nothing tests how far the two crystals would react in time, or whether this interface could be grown. Other faces, endings or oxygen contents can give very different values."], "substrate": {"formula": "LaInO3", "space_group": "Pnma", "lattice_lengths_A": [5.941, 8.227, 5.723], "face": "(100)", "cells_in_the_ending": 1, "outer_planes_before_relaxing": "O₂, LaO at 0.9 Å, In₂O at 1.3 Å, La at 1.5 Å", "on_the_relaxed_bare_face": "each element's outermost atom lies at a depth of 0.0 Å for O, 0.7 Å for La and 0.9 Å for In", "hse06_gap_eV": 4.35, "r2scan_rvv10_gap_without_spin_orbit_coupling_eV": 3.51, "spin_orbit_coupling_included": true, "bare_ionisation_energy_eV": 6.87, "bare_electron_affinity_eV": 2.52}, "film": {"formula": "Pt5Se4", "space_group": "P2_1/c", "lattice_lengths_A": [6.603, 4.636, 11.174], "face": "(001)", "cells_in_the_ending": 1, "outer_planes_before_relaxing": "Pt, Se₂ at 0.3 Å, Pt₃ at 1.9 Å", "on_the_relaxed_bare_face": "each element's outermost atom lies at a depth of 0.0 Å for Se and 0.0 Å for Pt", "note": "The lattice lengths are the unstrained crystal's, and the bare levels the strained film's.", "bare_work_function_eV": 5.45}, "fit": "3 cells of Pt₅Se₄(001) on 2 of LaInO₃(100), with [1-10] along [010], in 94.2 Å² and 221 atoms; the film is strained by +2.1% and +0.5% in the plane and −1.2% along its normal", "values": {"electron_barrier_eV": 2.06, "hole_barrier_eV": 2.29, "work_of_separation_J_per_m2": 0.84, "shortest_distance_across_A": 2.11, "interface_dipole_eV": 0.87}, "standard_errors": {}, "definitions": {"electron_barrier_eV": "The substrate's conduction edge less the Fermi level.", "hole_barrier_eV": "The Fermi level less the substrate's valence edge.", "work_of_separation_J_per_m2": "The energy to part the interface into two relaxed slabs, with the film still strained.", "shortest_distance_across_A": "The shortest distance between an atom of the substrate and one of the film.", "interface_dipole_eV": "How far joining raises the film's levels against the substrate's, from where a common vacuum level puts them."}, "search": ["the learned potential PET-MAD, with D3's dispersion, relaxed 32 placings, and has a work of separation of 0.97 J/m² for this one", "LaInO₃ ends, before relaxing and in one cell of its face, in O₂, LaO at 0.9 Å, In₂O at 1.3 Å, La at 1.5 Å", "Pt₅Se₄ ends, before relaxing and in one cell of its face, in Pt, Se₂ at 0.3 Å, Pt₃ at 1.9 Å"], "other_endings": [], "bonding": "shortest distance across 2.11 Å (Pt–O, the film's atom first); contacts within 1.17 times their covalent radii and 0.7 Å of both atoms' shortest: Pt–O 2.1 per nm² at 2.11–2.24 Å, Se–In 1.1 per nm² at 3.02 Å, Se–La 5.3 per nm² at 3.14–3.62 Å", "structure": {"cell_A": [[0.0, 8.227, 0.0], [-11.447, 0.0, 0.0], [0.0, 0.0, 50.4]], "symbols": "O O La O In In O La O O O O La O In In O La O O O O La O In In O La O O O O La O In In O La O O O O La O In In O La O O O O La O In In O La O O O O La O In In O La O O O O La O In In O La O O O O La O In In O La O O O O La O In In O La O O O O La O In In O La O O O O La O In In O La O O O O La O In In O La O O O O La O In In O La O O Pt Se Se Pt Pt Pt Se Se Pt Pt Se Se Pt Pt Pt Se Se Pt Pt Se Se Pt Pt Pt Se Se Pt Pt Se Se Pt Pt Pt Se Se Pt Pt Se Se Pt Pt Pt Se Se Pt Pt Se Se Pt Pt Pt Se Se Pt Pt Se Se Pt Pt Pt Se Se Pt Pt Se Se Pt Pt Pt Se Se Pt Pt Se Se Pt Pt Pt Se Se Pt", "substrate_atoms": 140, "positions_from_the_learned_potential_A": [[-1.95, 3.97, 7.38], [-1.94, 0.14, 7.38], [-2.71, 6.17, 8.04], [-5.07, 2.06, 7.97], [-5.81, 0.11, 8.32], [-5.81, 4.0, 8.32], [-0.41, 6.17, 8.41], [-2.79, 2.06, 8.44], [-4.03, 4.6, 9.38], [-4.03, 7.74, 9.38], [-1.07, 3.68, 10.17], [-1.06, 0.43, 10.17], [-5.6, 6.17, 10.86], [-3.51, 2.06, 10.9], [-2.88, 0.02, 11.2], [-2.88, 4.09, 11.2], [-2.26, 6.17, 11.37], [-0.09, 2.06, 11.58], [-4.6, 4.61, 12.4], [-4.6, 7.73, 12.4], [-1.74, 3.62, 13.01], [-1.74, 0.5, 13.01], [-2.95, 6.17, 13.88], [-5.07, 2.06, 13.92], [-5.72, 0.0, 14.19], [-5.72, 4.11, 14.19], [-0.65, 6.17, 14.46], [-2.77, 2.06, 14.51], [-3.98, 4.61, 15.37], [-3.98, 7.73, 15.37], [-1.12, 3.62, 15.98], [-1.12, 0.5, 15.98], [-5.63, 6.17, 16.85], [-3.52, 2.06, 16.89], [-2.86, 0.0, 17.16], [-2.86, 4.11, 17.16], [-2.21, 6.17, 17.43], [-0.09, 2.06, 17.48], [-4.6, 4.61, 18.34], [-4.6, 7.73, 18.34], [-1.74, 3.62, 18.96], [-1.74, 0.5, 18.96], [-2.95, 6.17, 19.82], [-5.07, 2.06, 19.86], [-5.72, 0.0, 20.13], [-5.72, 4.11, 20.13], [-0.65, 6.17, 20.4], [-2.77, 2.06, 20.45], [-3.98, 4.61, 21.31], [-3.98, 7.73, 21.31], [-1.13, 3.62, 21.89], [-1.17, 0.49, 21.88], [-5.66, 6.19, 22.8], [-3.46, 2.05, 22.83], [-2.86, 8.21, 23.12], [-2.85, 4.12, 23.12], [-2.19, 6.17, 23.42], [-0.16, 2.02, 23.44], [-4.69, 4.53, 24.09], [-4.61, 7.75, 24.23], [-1.66, 3.59, 24.86], [-1.76, 0.45, 24.97], [-2.99, 6.25, 25.83], [-5.1, 2.08, 25.75], [-5.65, 0.0, 26.07], [-5.57, 4.16, 26.02], [-0.67, 6.14, 26.53], [-2.82, 2.12, 26.5], [-3.63, 4.34, 26.78], [-3.73, 8.18, 27.06], [-7.67, 3.97, 7.38], [-7.67, 0.14, 7.38], [-8.44, 6.17, 8.04], [-10.79, 2.06, 7.97], [-0.09, 0.11, 8.32], [-0.09, 4.0, 8.32], [-6.13, 6.17, 8.41], [-8.52, 2.06, 8.44], [-9.75, 4.6, 9.38], [-9.75, 7.74, 9.38], [-6.79, 3.68, 10.17], [-6.79, 0.43, 10.17], [-11.32, 6.17, 10.86], [-9.23, 2.06, 10.9], [-8.61, 0.02, 11.2], [-8.61, 4.09, 11.2], [-7.98, 6.17, 11.37], [-5.81, 2.06, 11.58], [-10.33, 4.61, 12.4], [-10.33, 7.73, 12.4], [-7.46, 3.62, 13.01], [-7.46, 0.5, 13.01], [-8.67, 6.17, 13.88], [-10.79, 2.06, 13.92], [0.0, 0.0, 14.19], [0.0, 4.11, 14.19], [-6.38, 6.17, 14.46], [-8.5, 2.06, 14.51], [-9.71, 4.61, 15.37], [-9.71, 7.73, 15.37], [-6.84, 3.62, 15.98], [-6.84, 0.5, 15.98], [-11.36, 6.17, 16.85], [-9.24, 2.06, 16.89], [-8.59, 0.0, 17.16], [-8.59, 4.11, 17.16], [-7.93, 6.17, 17.43], [-5.81, 2.06, 17.48], [-10.33, 4.61, 18.34], [-10.33, 7.73, 18.34], [-7.46, 3.62, 18.96], [-7.46, 0.5, 18.96], [-8.67, 6.17, 19.82], [-10.79, 2.06, 19.86], [0.0, 0.0, 20.13], [0.0, 4.11, 20.13], [-6.38, 6.17, 20.4], [-8.5, 2.06, 20.45], [-9.71, 4.61, 21.31], [-9.71, 7.73, 21.31], [-6.9, 3.6, 21.88], [-6.89, 0.51, 21.88], [-11.35, 6.16, 22.75], [-9.21, 2.08, 22.99], [-8.59, 8.21, 23.11], [-8.58, 4.13, 23.13], [-7.98, 6.18, 23.39], [-5.79, 2.07, 23.42], [-10.32, 4.65, 24.31], [-10.51, 7.9, 24.04], [-7.39, 3.65, 24.94], [-7.33, 0.49, 24.83], [-8.54, 6.05, 25.87], [-11.06, 2.02, 25.85], [-11.43, 8.11, 25.99], [-11.44, 4.15, 26.09], [-6.23, 6.17, 26.19], [-8.74, 1.94, 26.11], [-9.53, 4.14, 27.0], [-9.51, 7.93, 26.67], [-6.18, 1.51, 43.01], [-6.2, 3.93, 43.02], [-9.99, 1.8, 42.92], [-8.04, 4.23, 41.35], [-8.14, 1.52, 41.32], [-8.09, 7.03, 41.39], [-6.17, 1.24, 39.81], [-9.99, 7.32, 39.81], [-10.02, 1.54, 39.5], [-6.21, 2.91, 37.84], [-7.74, 6.48, 37.53], [-8.47, 2.08, 37.45], [-6.83, 4.73, 35.99], [-5.54, 1.08, 35.97], [-8.07, 0.18, 35.94], [-6.43, 2.83, 34.49], [-10.98, 1.16, 34.41], [-8.7, 2.0, 34.1], [-4.85, 3.3, 32.45], [-8.72, 0.35, 32.15], [-8.81, 3.69, 32.13], [-10.6, 0.69, 30.55], [-6.85, 3.37, 30.68], [-6.79, 0.69, 30.62], [-5.07, 3.0, 29.04], [-8.63, 1.16, 29.04], [-8.67, 3.63, 28.87], [-9.99, 4.25, 43.01], [-10.01, 6.67, 43.02], [-2.36, 4.54, 42.92], [-0.4, 6.97, 41.35], [-0.51, 4.27, 41.32], [-0.46, 1.54, 41.39], [-9.98, 3.99, 39.81], [-2.36, 1.84, 39.81], [-2.39, 4.28, 39.5], [-10.02, 5.66, 37.84], [-0.11, 1.0, 37.53], [-0.84, 4.82, 37.45], [-10.65, 7.47, 35.99], [-9.36, 3.82, 35.97], [-0.44, 2.92, 35.94], [-10.25, 5.57, 34.49], [-3.35, 3.91, 34.41], [-1.07, 4.74, 34.1], [-8.73, 6.14, 32.48], [-1.13, 3.09, 32.07], [-1.06, 6.42, 32.12], [-3.05, 3.34, 30.51], [-10.59, 6.19, 30.62], [-10.7, 3.48, 30.54], [-8.63, 6.06, 29.16], [-1.1, 3.78, 28.85], [-1.14, 6.21, 28.77], [-2.36, 6.99, 43.01], [-2.38, 1.19, 43.02], [-6.18, 7.29, 42.92], [-4.22, 1.49, 41.35], [-4.33, 7.01, 41.32], [-4.28, 4.28, 41.39], [-2.35, 6.73, 39.81], [-6.17, 4.58, 39.81], [-6.21, 7.02, 39.5], [-2.39, 0.17, 37.84], [-3.92, 3.74, 37.53], [-4.66, 7.56, 37.45], [-3.02, 1.99, 35.99], [-1.73, 6.56, 35.97], [-4.26, 5.66, 35.94], [-2.62, 0.09, 34.49], [-7.16, 6.65, 34.41], [-4.88, 7.48, 34.1], [-1.05, 0.65, 32.42], [-4.84, 5.76, 32.19], [-4.84, 0.87, 32.09], [-6.75, 6.11, 30.69], [-2.92, 0.62, 30.56], [-2.97, 6.16, 30.61], [-1.05, 0.42, 28.96], [-4.9, 6.32, 29.06], [-4.99, 0.51, 28.8]], "relaxed_positions_A": [[-1.95, 3.97, 7.38], [-1.94, 0.14, 7.38], [-2.71, 6.17, 8.04], [-5.07, 2.06, 7.97], [-5.81, 0.11, 8.32], [-5.81, 4.0, 8.32], [-0.41, 6.17, 8.41], [-2.79, 2.06, 8.44], [-4.03, 4.6, 9.38], [-4.03, 7.74, 9.38], [-1.07, 3.68, 10.17], [-1.06, 0.43, 10.17], [-5.6, 6.17, 10.86], [-3.51, 2.06, 10.9], [-2.88, 0.02, 11.2], [-2.88, 4.09, 11.2], [-2.26, 6.17, 11.37], [-0.09, 2.06, 11.58], [-4.6, 4.61, 12.4], [-4.6, 7.73, 12.4], [-1.74, 3.62, 13.01], [-1.74, 0.5, 13.01], [-2.95, 6.17, 13.88], [-5.07, 2.06, 13.92], [-5.72, 0.0, 14.19], [-5.72, 4.11, 14.19], [-0.65, 6.17, 14.46], [-2.77, 2.06, 14.51], [-3.98, 4.61, 15.37], [-3.98, 7.73, 15.37], [-1.12, 3.62, 15.98], [-1.12, 0.5, 15.98], [-5.63, 6.17, 16.85], [-3.52, 2.06, 16.89], [-2.86, 0.0, 17.16], [-2.86, 4.11, 17.16], [-2.21, 6.17, 17.43], [-0.09, 2.06, 17.48], [-4.6, 4.61, 18.34], [-4.6, 7.73, 18.34], [-1.74, 3.62, 18.96], [-1.74, 0.5, 18.96], [-2.95, 6.17, 19.82], [-5.07, 2.06, 19.86], [-5.72, 0.0, 20.13], [-5.72, 4.11, 20.13], [-0.65, 6.17, 20.4], [-2.77, 2.06, 20.45], [-3.98, 4.61, 21.31], [-3.98, 7.73, 21.31], [-1.12, 3.63, 21.91], [-1.15, 0.49, 21.9], [-5.66, 6.18, 22.78], [-3.45, 2.05, 22.87], [-2.85, 8.2, 23.12], [-2.84, 4.13, 23.12], [-2.18, 6.17, 23.45], [-0.16, 2.03, 23.44], [-4.67, 4.54, 24.12], [-4.59, 7.72, 24.24], [-1.67, 3.6, 24.88], [-1.77, 0.44, 24.98], [-2.96, 6.23, 25.84], [-5.16, 2.07, 25.78], [-5.64, -0.03, 26.03], [-5.6, 4.18, 26.01], [-0.63, 6.14, 26.52], [-2.84, 2.12, 26.45], [-3.68, 4.32, 26.81], [-3.78, 8.19, 27.08], [-7.67, 3.97, 7.38], [-7.67, 0.14, 7.38], [-8.44, 6.17, 8.04], [-10.79, 2.06, 7.97], [-0.09, 0.11, 8.32], [-0.09, 4.0, 8.32], [-6.13, 6.17, 8.41], [-8.52, 2.06, 8.44], [-9.75, 4.6, 9.38], [-9.75, 7.74, 9.38], [-6.79, 3.68, 10.17], [-6.79, 0.43, 10.17], [-11.32, 6.17, 10.86], [-9.23, 2.06, 10.9], [-8.61, 0.02, 11.2], [-8.61, 4.09, 11.2], [-7.98, 6.17, 11.37], [-5.81, 2.06, 11.58], [-10.33, 4.61, 12.4], [-10.33, 7.73, 12.4], [-7.46, 3.62, 13.01], [-7.46, 0.5, 13.01], [-8.67, 6.17, 13.88], [-10.79, 2.06, 13.92], [0.0, 0.0, 14.19], [0.0, 4.11, 14.19], [-6.38, 6.17, 14.46], [-8.5, 2.06, 14.51], [-9.71, 4.61, 15.37], [-9.71, 7.73, 15.37], [-6.84, 3.62, 15.98], [-6.84, 0.5, 15.98], [-11.36, 6.17, 16.85], [-9.24, 2.06, 16.89], [-8.59, 0.0, 17.16], [-8.59, 4.11, 17.16], [-7.93, 6.17, 17.43], [-5.81, 2.06, 17.48], [-10.33, 4.61, 18.34], [-10.33, 7.73, 18.34], [-7.46, 3.62, 18.96], [-7.46, 0.5, 18.96], [-8.67, 6.17, 19.82], [-10.79, 2.06, 19.86], [0.0, 0.0, 20.13], [0.0, 4.11, 20.13], [-6.38, 6.17, 20.4], [-8.5, 2.06, 20.45], [-9.71, 4.61, 21.31], [-9.71, 7.73, 21.31], [-6.89, 3.61, 21.9], [-6.88, 0.52, 21.89], [-11.35, 6.15, 22.76], [-9.21, 2.07, 23.04], [-8.59, 8.2, 23.1], [-8.58, 4.13, 23.12], [-7.97, 6.17, 23.39], [-5.78, 2.08, 23.4], [-10.31, 4.62, 24.33], [-10.47, 7.86, 24.09], [-7.39, 3.65, 24.93], [-7.35, 0.47, 24.84], [-8.6, 6.11, 25.84], [-11.08, 2.03, 25.88], [-11.42, 8.11, 26.0], [-11.43, 4.15, 26.11], [-6.29, 6.18, 26.24], [-8.74, 1.97, 26.05], [-9.49, 4.14, 27.03], [-9.51, 7.98, 26.73], [-6.2, 1.54, 43.11], [-6.22, 3.97, 43.12], [-10.01, 1.84, 43.01], [-8.06, 4.27, 41.44], [-8.16, 1.56, 41.41], [-8.12, 7.06, 41.48], [-6.19, 1.28, 39.9], [-10.01, 7.36, 39.91], [-10.04, 1.57, 39.59], [-6.23, 2.95, 37.93], [-7.76, 6.52, 37.62], [-8.49, 2.11, 37.55], [-6.86, 4.76, 36.09], [-5.56, 1.11, 36.06], [-8.09, 0.21, 36.04], [-6.45, 2.86, 34.58], [-11.0, 1.2, 34.5], [-8.72, 2.03, 34.19], [-4.87, 3.34, 32.52], [-8.72, 0.39, 32.23], [-8.83, 3.71, 32.2], [-10.6, 0.69, 30.62], [-6.89, 3.37, 30.73], [-6.77, 0.71, 30.69], [-5.09, 3.05, 29.11], [-8.6, 1.1, 29.07], [-8.68, 3.58, 28.89], [-10.01, 4.28, 43.11], [-10.03, 6.71, 43.12], [-2.38, 4.58, 43.01], [-0.43, 7.01, 41.44], [-0.53, 4.3, 41.41], [-0.48, 1.58, 41.48], [-10.0, 4.02, 39.9], [-2.38, 1.87, 39.91], [-2.41, 4.31, 39.59], [-10.04, 5.69, 37.93], [-0.13, 1.03, 37.62], [-0.86, 4.85, 37.55], [-10.67, 7.51, 36.09], [-9.38, 3.86, 36.06], [-0.46, 2.95, 36.04], [-10.27, 5.61, 34.58], [-3.37, 3.94, 34.5], [-1.09, 4.77, 34.19], [-8.73, 6.17, 32.54], [-1.13, 3.14, 32.13], [-1.06, 6.45, 32.21], [-3.08, 3.36, 30.57], [-10.6, 6.19, 30.7], [-10.72, 3.49, 30.57], [-8.67, 6.04, 29.2], [-1.13, 3.79, 28.88], [-1.16, 6.22, 28.85], [-2.38, 7.02, 43.11], [-2.4, 1.22, 43.12], [-6.2, 7.32, 43.01], [-4.24, 1.52, 41.44], [-4.35, 7.04, 41.41], [-4.3, 4.32, 41.48], [-2.37, 6.76, 39.9], [-6.2, 4.61, 39.91], [-6.23, 7.05, 39.59], [-2.41, 0.21, 37.93], [-3.94, 3.78, 37.62], [-4.68, 7.6, 37.55], [-3.04, 2.02, 36.09], [-1.75, 6.6, 36.06], [-4.28, 5.69, 36.04], [-2.64, 0.12, 34.58], [-7.19, 6.68, 34.5], [-4.9, 7.51, 34.19], [-1.05, 0.7, 32.49], [-4.86, 5.81, 32.26], [-4.83, 0.9, 32.18], [-6.78, 6.12, 30.74], [-2.93, 0.64, 30.63], [-2.98, 6.18, 30.69], [-1.07, 0.42, 29.03], [-4.91, 6.33, 29.1], [-4.98, 0.55, 28.87]], "largest_force_eV_per_A": 0.02}, "run_times": ["structure search with the learned potential PET-MAD and D3 (221 atoms): 478 s on 16 vCPUs (AMD EPYC).", "r²SCAN+rVV10 potentials and edges of a bulk crystal in our DFT code (20 atoms): 13 s on 16 vCPUs (AMD EPYC).", "HSE06 band edges of a bulk crystal in our DFT code (20 atoms): 16 s on 60 vCPUs (AMD EPYC).", "r²SCAN+rVV10 relaxation of a slab in our DFT code, 3 runs (81 to 221 atoms): 180 to 1,562 s each on 16 vCPUs (Intel Xeon).", "r²SCAN+rVV10 single point of a slab in our DFT code (221 atoms): 448 s on 60 vCPUs (AMD EPYC).", "r²SCAN+rVV10 single point of a slab in our DFT code, 2 runs (81 to 140 atoms): 143 to 264 s each on 16 vCPUs (AMD EPYC, Intel Xeon)."]}